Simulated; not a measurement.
{"formula": "ScAgGa2", "space_group": "Pnma", "property": "orbital make-up of the electronic states", "method": {"name": "r²SCAN, with Löwdin's projections of the states", "program": "our DFT code", "known_error": "In our tests on 61 crystals, our DFT code and VASP agreed within 0.05 eV on a centre and 1 point on a share nine times in ten, but another choice of orbitals often changes a share by 10 to 60% of itself, and typically moves a centre by 0.1 eV, or by 0.3 for an early metal's d and 0.7 for a metal's p."}, "notes": ["Our DFT code projects the states on free atoms' orbitals, made orthogonal by Löwdin's method, and our own script averages over energy, so counts and shares are approximate.", "A shell's centre is the mean energy of the middle 80% of its filled states, over all its element's atoms, and its marks are the means around their 10% and 90% points. Its count includes its share of the bonds, so a formally empty shell has one too.", "Energies are from the Fermi level, and states are counted down to −12 eV, or −17 for Sc 3d, Ga 4s and Ga 4p. A shell may have gaps between its marks, so its centre is a mean and needn't be a level. Weight in a distant band can pull a mark far out, and the centre too.", "Densities of states are of both spins, and are converged to about 5%, except beside narrow peaks and in dips. Those at the Fermi level are averaged over about 0.1 eV, so beside a steep edge they take in its tail.", "The rest of the states lies in shells that aren't named, such as most elements' outer s, or in no orbital, as between the atoms. Most metals' empty p shells aren't projected on, so their neighbours' counts and shares take in part of that weight.", "The d shell of Sc is wide enough to take in part of the neighbours' states, so its weight in the filled states and at the Fermi level can be too high."], "structure": {"cell": {"a": 6.771, "b": 4.147, "c": 9.964}, "sites": [["Sc", "4c", 0.2241, 0.25, 0.1822], ["Ag", "4c", 0.4476, 0.25, 0.9068], ["Ga", "4c", 0.0641, 0.25, 0.8401], ["Ga", "4c", 0.3015, 0.25, 0.4683]], "relaxed_in": "r²SCAN", "starting_structure": "a guess, made by putting other elements into another crystal's structure, and relaxing or resizing it with learned potentials"}, "values": {"filled_shells": {"Sc 3d": {"electrons_per_atom": 1.9, "centre_eV": -2.29, "lower_mark_eV": -6.5, "upper_mark_eV": -0.6}, "Ag 4d": {"electrons_per_atom": 9.7, "centre_eV": -5.9, "lower_mark_eV": -6.8, "upper_mark_eV": -4.7}, "Ga 4s": {"electrons_per_atom": 1.1, "centre_eV": -7.35, "lower_mark_eV": -10.4, "upper_mark_eV": -2.9}, "Ga 4p": {"electrons_per_atom": 2.5, "centre_eV": -3.77, "lower_mark_eV": -8.2, "upper_mark_eV": -1.2}}, "states_at_the_fermi_level_per_eV_per_atom": 0.13, "mean_states_per_eV_per_atom_in_ranges_from_the_fermi_level": {"−1.5 to 0 eV": 0.3, "−0.3 to 0 eV": 0.11, "0 to 0.3 eV": 0.39, "0 to 1.5 eV": 0.7}, "shares_at_the_fermi_level_percent": {"Sc 3d": 62, "Ga 4p": 22, "Ga 4s": 4, "Ag 4d": 3, "the rest": 8}, "states_at_the_fermi_level_per_eV_per_atom_of_its_element": {"Sc 3d": 0.31, "Ag 4d": 0.017, "Ga 4s": 0.011, "Ga 4p": 0.056}}, "ground_state": {"method": "r²SCAN", "program": "our DFT code", "energy_above_hull_meV_per_atom": 5, "magnetic_order": "none"}, "notes_on_the_results": {"notes": ["Within 1.5 eV of the Fermi level the density of states, per eV and atom and averaged over about 0.1 eV, is highest (1.19) at +0.45 eV. It stays above half of that from +0.23 to +1.33 eV. Within 1.5 eV of the Fermi level it is lowest (0.099) at −0.05 eV."]}, "run_times": {"this_property": ["Our DFT code, r²SCAN single point with density of states (16 atoms, 216 k-points, 1,120-point k-mesh for the density of states): 54 s on 16 vCPUs (AMD EPYC)."]}}